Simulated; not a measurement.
{"formula": "K2PI5", "space_group": "I4mm", "property": "orbital make-up of the electronic states", "method": {"name": "r²SCAN+rVV10, with Löwdin's projections of the states", "program": "our DFT code", "known_error": "In our tests on 61 crystals, our DFT code and VASP agreed within 0.05 eV on a centre and 1 point on a share nine times in ten, but another choice of orbitals often changes a share by 10 to 60% of itself, and typically moves a centre by 0.1 eV, or by 0.3 for an early metal's d and 0.7 for a metal's p."}, "notes": ["Our DFT code projects the states on free atoms' orbitals, made orthogonal by Löwdin's method, and our own script averages over energy, so counts and shares are approximate.", "A shell's centre is the mean energy of the middle 80% of its filled states, over all its element's atoms, and its marks are the means around their 10% and 90% points. Its count includes its share of the bonds, so a formally empty shell has one too.", "Energies are from the valence-band top, and states are counted down to −17 eV. A shell may have gaps between its marks, so its centre is a mean and needn't be a level. Weight in a distant band can pull a mark far out, and the centre too.", "The shares of the highest filled and the lowest empty state are means over any states that are degenerate with them. Those within 0.3 eV can differ, since a flatter band nearby can outweigh that state.", "The rest of the states lies in shells that aren't named, such as most elements' outer s, or in no orbital, as between the atoms. Most metals' empty p shells aren't projected on, so their neighbours' counts and shares take in part of that weight.", "These states are calculated without spin–orbit coupling, which would split I 5p.", "The remaining notes are on the crystal's structure and ground state.", "The gap of a halide in r²SCAN+rVV10 is typically 25 to 35% too narrow, by our tests.", "With spin–orbit coupling a gap in r²SCAN+rVV10 is usually too narrow, so it needn't be nearer the real one than the gap without."], "values": {"filled_shells": {"K 3p": {"electrons_per_atom": 6.0, "centre_eV": -13.4, "lower_mark_eV": -13.5, "upper_mark_eV": -13.4}, "P 3p": {"electrons_per_atom": 2.8, "centre_eV": null, "lower_mark_eV": null, "upper_mark_eV": -2.0}, "I 5p": {"electrons_per_atom": 5.3, "centre_eV": -1.59, "lower_mark_eV": -3.8, "upper_mark_eV": -0.4}}, "shares_within_0.3_eV_of_the_valence_band_top_percent": {"I 5p": 86, "P 3p": 3, "the rest": 11}, "shares_within_0.3_eV_of_the_conduction_band_bottom_percent": {"P 3p": 53, "I 5p": 35, "the rest": 12}, "shares_of_the_highest_filled_state_percent": {"I 5p": 84, "P 3p": 3, "the rest": 13}, "shares_of_the_lowest_empty_state_percent": {"P 3p": 55, "I 5p": 32, "the rest": 13}}, "structure": {"cell": {"a": 8.34, "c": 9.588}, "sites": [["K", "4b", 0, 0.5, 0], ["P", "2a", 0, 0, 0.2308], ["I", "2a", 0, 0, -0.0248], ["I", "8c", 0.2372, 0.2372, 0.2513]], "relaxed_in": "r²SCAN+rVV10", "starting_structure": "a guess, made by putting other elements into a known structure and scaling its cell"}, "ground_state": {"method": "r²SCAN+rVV10", "program": "our DFT code", "energy_above_hull_meV_per_atom": 69, "magnetic_order": "none"}, "notes_on_the_results": {"notes": ["Part of P 3p lies far down, among the s bands, which pull its lower mark down to −9.7 eV, and can pull its centre too, which comes out at −4.17 eV, so neither is given as a value.", "The highest energy at which K 3p holds most of the states is −13.32 eV, and the next band begins 1.05 eV above that."]}, "run_times": {"this_property": ["Our DFT code, r²SCAN+rVV10 single point with density of states (8 atoms, 5×5×5 k-mesh, 10×10×10 k-mesh for the density of states): 46 s on 16 vCPUs (Intel Xeon)."]}}